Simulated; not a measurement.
{"property": "nucleation of a metal on a surface: a small cluster, flat against heaped", "metal": "Ti", "atoms": 4, "substrate": "bare TiN(100)", "series": ["Ti clusters on bare TiN(100), by the number of atoms", "Clusters of 4 atoms on bare TiN(100), by the metal", "Clusters of 4 Ti atoms, by the substrate"], "slab": "The slab was cut from the bulk crystal, with 4 atomic layers. The lowest 2 are held at the bulk's places. Its cell has 104 atoms. ", "method": "Plane-wave PAW DFT, with a dipole correction, a 3×3 k-mesh and 0.15 eV of Gaussian smearing, from which the energies are extrapolated to none. r²SCAN+rVV10 (cutoff 510 eV) chose the structures. RPBE (510 eV) and PBEsol (510 eV) relaxed those again wherever they give a value, with no wider search. All are on r²SCAN+rVV10's lattice. In the DFT code each final energy had a search for lower electronic states with collinear spins, which doesn't try every magnetic order. There is no spin–orbit, zero-point or thermal term, and no vibrations were calculated. The free atom is in each method's lowest state, which needn't be the real atom's.", "search": "The learned potentials PET-MAD-S v1.6.0 and PET-OMat-S v1.0.0 (with D3) and a third one relaxed 450 random, grown and altered starts, and any that split or came within 4.3 Å of its periodic image was dropped. r²SCAN+rVV10 at 450 eV on a 2×2 k-mesh shifted off Γ began to relax 16 of their low structures, and went on with 6, of which 2 had the full settings. A potential also chose some of the relaxations' steps, but every structure here ends on DFT's own forces (at most 0.06 eV/Å, or 0.08 in the other relaxed methods).", "definitions": "A cluster is heaped if an atom sits on top of others, or stands over 1.2 Å above one and clearly further from the slab, so an upright one counts. Any other is called flat, and can be tilted, puckered or even three-dimensional. Either may be a saddle. One under which a bond of the slab has parted counts apart, as reacted. Reactions, alloying and defects weren't searched for. But for their difference, the energies are of the lower of flat and heaped, and a positive binding is a gain.", "known_errors": "This method missed our own marks against measurements. In r²SCAN+rVV10, dimers' binding on metals had a median error of 47% (0.09 eV; always guessing the measured median gives 34%), too strong in 6 of 14, with the right sign in 10 of 11 changes over 0.1 eV. Lone atoms' binding, nearly all on metals, had a median error of 26% (0.53 eV; always guessing the measured median gives 15%), too strong in 21 of 26, with the right sign in 48 of 62 changes over 0.1 eV. Whether the flat cluster of six is the lower gave the observed wetting in 50 of 59 pairs, and wrongly said 'wets' in 9 and 'does not wet' in 0, while guessing that metals alone are wetted gets 50. No nitride, silica or passivated face was among these. A search of twice the effort from another seed, on 25 random pairs of this sort, ended over 0.1 eV lower for 8 of 129 structures and as much higher for 1 (by at most 1.2 eV, or 11% of that one's binding against free atoms). It found 6 forms that the first hadn't, and missed 3. With a denser mesh (and a metal one layer thicker) or a wider sheet, the binding per atom of 12 clusters of four against free atoms moved by at most 0.09 eV (2%). Heaped less flat moved by at most 0.11 eV (10% of its mean size), but for one case whose new search missed the lowest heap, by 2.0 eV.", "doubts": ["Some of these results are doubtful; see the notes after them."], "energies_eV": {"heaped less flat, for the whole cluster (positive if flat is lower)": {"r²SCAN+rVV10": 2.3, "RPBE": 2.02, "PBEsol": 2.69}, "binding per atom, against lone adatoms": {"r²SCAN+rVV10": 1.24, "RPBE": 1.3, "PBEsol": 1.45}, "binding of the last atom, against a lone adatom": {"r²SCAN+rVV10": 2.32, "RPBE": 2.4, "PBEsol": 2.7}, "energy per atom over the bulk metal": {"r²SCAN+rVV10": 0.93, "RPBE": 1.05, "PBEsol": 0.93}, "binding per atom, against free atoms": {"r²SCAN+rVV10": 3.95, "RPBE": 3.76, "PBEsol": 4.9}, "binding against two clusters, of 2 and 2 atoms": {"r²SCAN+rVV10": 2.31, "RPBE": 2.32, "PBEsol": 2.6}}, "agreement_on_the_sign": {"heaped less flat, for the whole cluster (positive if flat is lower)": "all 3 methods agree", "binding per atom, against lone adatoms": "all 3 methods agree"}, "structures_in_r²SCAN+rVV10": {"surface_cell_ang": [[10.77, 0.0], [0.0, 10.77]], "flat": {"shape": "planar", "raised_atoms": 0, "distances_between_neighbours_ang": [2.61, 2.61, 2.61, 2.62, 3.11], "each_atom's_nearest_in_the_slab_ang": ["N 2.03", "N 2.03", "N 1.93", "N 1.93"], "heights_over_the_clean_slab's_highest_atom_but_H_ang": [2.0, 2.0, 1.87, 1.87], "largest_move_of_a_slab_atom_but_H_ang": 0.14, "bader_charge_e": 1.39, "atoms'_Hirshfeld_moments_muB": [0.6, 0.6, -0.1, 0.2], "moment_of_the_cell_muB": 0.4, "work_function_eV": 3.13, "binding_within_the_cluster_lifted_off_and_frozen_eV": 5.69, "binding_of_that_frozen_cluster_to_the_slab_eV": 10.1, "distance_to_its_periodic_image_ang": 6.7, "atoms_from_its_middle_ang": ["Ti 0.30 -1.53 0.06", "Ti -0.30 1.52 0.06", "Ti -2.05 -0.40 -0.06", "Ti 2.06 0.40 -0.06"], "nearest_slab_atoms_ang": ["N 2.10 0.42 -1.99", "N -2.11 -0.42 -1.99", "N 0.41 -2.08 -1.89", "N -0.42 2.08 -1.89", "Ti 0.00 0.00 -2.07", "Ti -2.56 1.72 -1.99", "Ti 2.55 -1.72 -1.99", "Ti -1.71 -2.57 -1.99", "Ti 1.70 2.57 -1.99", "Ti 4.21 0.86 -2.05", "Ti -4.21 -0.86 -2.04"]}, "heaped": {"shape": "three-dimensional", "raised_atoms": 1, "distances_between_neighbours_ang": [2.55, 2.56, 2.71, 2.72, 2.91, 3.18], "each_atom's_nearest_in_the_slab_ang": ["N 2.04", "N 1.97", "N 2.04", "Ti 4.35"], "heights_over_the_clean_slab's_highest_atom_but_H_ang": [2.02, 1.92, 2.01, 4.21], "largest_move_of_a_slab_atom_but_H_ang": 0.15, "bader_charge_e": 1.1, "atoms'_Hirshfeld_moments_muB": [1.7, 0.4, 1.7, 2.7], "moment_of_the_cell_muB": 6.6, "work_function_eV": 3.14, "binding_within_the_cluster_lifted_off_and_frozen_eV": 6.24, "binding_of_that_frozen_cluster_to_the_slab_eV": 7.25, "distance_to_its_periodic_image_ang": 7.7, "atoms_from_its_middle_ang": ["Ti -1.45 -0.85 -0.52", "Ti -0.28 1.42 -0.62", "Ti 1.67 -0.23 -0.53", "Ti 0.06 -0.35 1.67"], "nearest_slab_atoms_ang": ["N -0.29 1.47 -2.59", "N 2.21 -0.23 -2.50", "N -1.94 -1.06 -2.50", "Ti 0.14 -0.70 -2.66", "Ti 1.85 1.92 -2.59", "Ti -2.45 1.07 -2.59", "Ti -0.71 3.59 -2.65", "Ti 2.65 -2.36 -2.66", "Ti -1.53 -3.20 -2.66"]}}, "lone_adatom": {"binding_against_the_free_atom_eV": {"r²SCAN+rVV10": 2.71, "RPBE": 2.46, "PBEsol": 3.44}, "in_r²SCAN+rVV10": {"each_atom's_nearest_in_the_slab_ang": ["N 1.90"], "heights_over_the_clean_slab's_highest_atom_but_H_ang": [1.88], "largest_move_of_a_slab_atom_but_H_ang": 0.11, "bader_charge_e": 0.38, "atoms'_Hirshfeld_moments_muB": [1.3], "moment_of_the_cell_muB": 1.8, "work_function_eV": 2.78}}, "free_atom's_unpaired_electrons": {"r²SCAN+rVV10": 4.0, "RPBE": 3.7, "PBEsol": 4.0}, "bulk_metal_cohesive_energy_eV": {"r²SCAN+rVV10": 4.88, "RPBE": 4.81, "PBEsol": 5.82}, "clean_slab_in_r²SCAN+rVV10": {"work_function_eV": 2.77}, "other_runs": "Those of the lone adatom, the clean slab and the other references are in this pair's record of two atoms, and each smaller cluster's in its own.", "notes_on_the_results": {"doubts": ["The program questioned the state or energy of the heaped cluster in RPBE (reoriented_spins)."]}, "run_times": ["relaxations with a learned potential, and not DFT, 5 runs (108 atoms): 1 to 17 s each on one shared H100.", "search for a cluster's structures on the learned potential PET-MAD-S v1.6.0 (108 atoms): 320 s on 8 vCPUs (AMD EPYC).", "search for a cluster's structures on the learned potential PET-OMat-S v1.0.0 (108 atoms): 256 s on 8 vCPUs (Intel Xeon).", "r²SCAN+rVV10 points of a first look at a cluster, in the DFT code, 6 runs (108 atoms): 127 to 372 s each on 16 vCPUs (AMD EPYC, Intel Xeon).", "r²SCAN+rVV10 points of a first look at a cluster (first steps chosen on PET-OMat-S v1.0.0, corrected to them), in the DFT code, 7 runs (108 atoms): 199 to 1,404 s each on 16 vCPUs (AMD EPYC, Intel Xeon).", "r²SCAN+rVV10 points of a first look at a cluster (first steps chosen on PET-MAD-S v1.6.0, corrected to them), in the DFT code, 3 runs (108 atoms): 258 to 502 s each on 16 vCPUs (AMD EPYC).", "r²SCAN+rVV10 points that relax a cluster (first steps chosen on PET-OMat-S v1.0.0, corrected to them), in the DFT code, 3 runs (108 atoms): 157 to 4,296 s each on 16 vCPUs (AMD EPYC, Intel Xeon).", "r²SCAN+rVV10 points that relax a cluster (first steps chosen on PET-MAD-S v1.6.0, corrected to them), in the DFT code, 2 runs (108 atoms): 492 to 907 s each on 16 vCPUs (AMD EPYC).", "r²SCAN+rVV10 points that relax a cluster, with the search for lower states (first steps chosen on PET-MAD-S v1.6.0, corrected to them), in the DFT code, 2 runs (108 atoms): 3,448 to 5,509 s each on 32 vCPUs (Intel Xeon).", "RPBE points that relax a cluster, with the search for lower states (first steps chosen on PET-MAD-S v1.6.0, corrected to them), in the DFT code, 2 runs (108 atoms): 1,455 to 2,624 s each on 32 vCPUs (AMD EPYC 9755, Intel Xeon).", "PBEsol points that relax a cluster, with the search for lower states (first steps chosen on PET-MAD-S v1.6.0, corrected to them), in the DFT code, 2 runs (108 atoms): 639 to 1,311 s each on 32 vCPUs (AMD EPYC).", "r²SCAN+rVV10 single points of a cluster lifted off its slab, with the search for lower states, in the DFT code, 2 runs (4 atoms): 269 to 1,341 s each on 8 vCPUs (AMD EPYC, Intel Xeon)."]}